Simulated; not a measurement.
{"film": "amorphous In–Si oxide (In:Si = 14:1)", "defect": "one H in an oxygen vacancy", "series": "Single H atoms in oxygen vacancies in amorphous In–Si oxide (In:Si = 14:1), from site to site", "method": "Plane-wave PAW DFT in our DFT code, at the one k-point (¼, ¼, ¼) and at the film's own fixed lattice. r²SCAN found the structures, with the middle of a smooth cutoff at 330 eV in the searches and then at 540 eV. HSE06, DD-PBE0 and HISS are single points at those structures, at 510 eV. DD-PBE0 has 1/ε∞ = 0.252 of exact exchange, by the film's calculated ε∞, and HISS is a double range-separated hybrid. An even number of electrons was relaxed without spin, and then tested for a lower magnetic state in r²SCAN, but in the hybrids only at saddles with a narrow gap. \"HSE06, relaxed\" is no single point, but has each structure converged again in HSE06. At each charge DFT relaxed starting structures about the site, and for a full shell that stayed there a learned potential proposed more. The lowest form at the site was taken, which needn't be the lowest in the cell. Where hops were searched, it then settled, step by step, into any lower minimum that it reaches with its electrons kept, either over less than 0.2 eV or, if that minimum is no hop away, by a way no higher than its lowest hop. Values are for the settled form unless they say otherwise. Only forms with the H on metal were searched, and a hydroxyl beside trapped electrons may lie lower, as one did by 1.1 eV in r²SCAN in a cell of amorphous SnO₂. Further electrons count as the defect's if a metal within 4.2 Å of the H has a good share of them, so their trap may be a new bond beside it. Some starts at −1 moved metals, an O or the H by 1 to 3 Å to make room for one, and how fast such a form arises is unknown. The learned potential followed up only the first round of those starts, and only where that gave a new or lower form. A hop moves an O or H by over 1.5 Å to another site, or changes what an H is bonded to. It keeps any trapped electrons at every minimum and saddle on its way, and in r²SCAN has a barrier back of at least 0.15 eV. Its barrier is r²SCAN's highest saddle over the start, with no zero-point energy or correction for images. Where it has several, those within 0.1 eV of that one were tested too, and some lower ones, as where its prefactor is large. Its rate adds the waiting time over any of them that lengthens the wait by a quarter or more in some method. An untested one may still be the slowest. A rate is along that one way, and counts no time in any minimum but the start. A hop's end may fall further. A single hop may be undone, so these aren't the activation energies of diffusion. Climbing-image nudged elastic bands (NEBs) ran towards the likeliest neighbouring minima. A saddle was sought at each hump, and any that converged was relaxed down both sides, until saddles, or NEBs with no hump, joined the two ends, or a few rounds had run. The lowest hops found are given, with each sort of end in turn. Rates are from harmonic transition-state theory with quantum modes and no thermal expansion, times Skodje and Truhlar's tunnelling factor for a parabolic barrier. A prefactor is one saddle's rate divided by exp(−barrier/kT), so it includes the zero-point energy, which the barrier leaves out. Every method's rate has r²SCAN's prefactor, in which any other mode within 15 cm⁻¹ of zero counts as 15. The modes are the whole cell's, at the lower cutoff. Structures and charges are r²SCAN's. A metal counts as bonded to O and to H within 2.65 and 2.45 Å for In and 2.15 and 1.95 Å for Si. A bond to O is broken or made if it passes that by 0.15 Å on both sides. Coordinates are in Å from the O, the vacant site, the H or the middle of two H.", "film's_making": "The film is modelled by 6 cubic and periodic cells of 152 atoms, with no surface and no hydrogen of their own. They're fully oxidised (In at +3, Si at +4), so no cation dopes them, and they have no carriers. A learned potential cooled each from a melt, at 30 K/ps from 1,900 to 700 K, at no pressure. Its cations began mixed at random, and cells so small can't show whether they would separate. 1 more of this film's cells was dropped for beginning to crystallise. r²SCAN relaxed the cells to zero pressure, though a cube keeps a shear stress, mostly of 1 to 2 GPa, and aged them: it put a vacancy (neutral, and +2) or a proton at each O, or a hydride beside each metal atom, relaxed, undid that and relaxed again, and kept forms that were over 0.04 eV lower with no O–O or metal–metal bond. A wider search can still find lower ones. A sputtered or ALD film isn't made so, and its structure may differ.", "known_errors": "A random sample of defects was repeated, across some tens of amorphous oxides of In or Sn with various other cations. At the same structures, 55 r²SCAN barriers differed in VASP by 0.04 eV (root mean square; 5% of their mean). Against the RPA at the same structures, 227 barriers differed by 14% of their mean in r²SCAN, 8% in HSE06, 7% in DD-PBE0 and 18% in HISS (root mean squares). On average r²SCAN's were 7% lower, and HISS's 7% higher. The following tests are of the same methods in amorphous In–Ga–Zn oxides, and not in this film. At 34 sites r²SCAN's search was repeated with twice the effort and another seed. Of their 50 lowest barriers, 37 stayed within 0.05 eV. The rest moved by a median of 24%, and three several-fold, mostly as the defect began in another form. At the full cutoff and with opposite finite differences, 12 hops' r²SCAN prefactors moved by 0.08 of a decade (root mean square; 20%), but the harmonic approximation itself wasn't tested. Converged again in cells eight times as large, in r²SCAN at the lower cutoff, 61 barriers moved by 0.10 eV (root mean square; 12% of their mean), and most where the defect rearranges the film widely. Nine more had saddles whose filled level lay over r²SCAN's conduction edge or within 0.3 eV of it, and at least four of those ionised. Even with their electrons kept at the defect, the nine fell by 25% on average (17% in HSE06 at those structures), and two by over 75%.", "lab_check": "Nothing that this method gives for defects in this film has been checked against measurements. Against six measured amorphous oxides with Sn or Mg, HSE06's gaps were on average 31% too narrow, and HISS's and DD-PBE0's 12 and 15% off (root mean squares). What follows is of the same method in oxides of In, Ga and Zn alone. We found no measured barrier or rate that is known to be this defect's, so these values are unchecked. Models of films' anneals and transistors' drift that were built on like calculations have missed their tests against measurements.", "cell": {"atoms": "In56 Si4 O92", "side_Å": 12.67, "film's_density_g/cm³": 6.66}, "site": "cell 5, site 89 (In3), an O that was chosen at random, apart from its cell's others", "charges": [{"charge": "+1", "start": {"vacant_O_site_in_the_perfect_film": {"its_metals_(and_how_many_O_each_has)": "In at 2.05 Å (6 O), In at 2.11 Å (6 O), In at 2.14 Å (5 O)", "Bader_charge_e": -1.28, "electron's_potential_energy_over_the_mean_at_O_eV": 0.33}, "hydrogen_is": "H on metal", "hydrogen": [{"nearest_O_Å": 2.676, "its_metals": "In at 1.82 Å (4 O), In at 2.10 Å (5 O)", "Bader_charge_e": -0.42}]}, "search": "67 relaxations at neighbouring places, 41 NEBs and 47 saddles", "ionising": "It can give electrons to the conduction band, as it becomes a hydroxyl. In r²SCAN the lowest such way found has its top 2.15 eV over the start. That is only an upper bound, and has no rate, since the band lies well over its true edge at this k-point.", "hops": [{"hop": "from H on metal to a hydroxyl", "saddles_on_the_way": 2, "H_moves_Å": [1.77], "film's_change": {"furthest_move": "In by 0.93 Å", "move_over_0.5_Å": "1 In and 1 O", "bonds_broken": "2 In–O", "bonds_made": "3 In–O"}, "saddle": {"its_unstable_mode_moves_most": "H", "hydrogen": [{"nearest_O_Å": 1.477, "its_metals": "In at 1.94 Å (5 O)", "Bader_charge_e": -0.04}], "atoms_within_3.5_Å_of_the_moving_H_xyz": "H 0.00 0.00 0.00; O 0.90 -0.34 -1.12; In -0.97 -0.67 1.54; In 0.50 -2.54 -0.86; O -1.52 -2.31 -0.19; In 2.78 -0.28 0.16; In 0.42 1.14 -2.57; In -1.46 2.51 0.14; O 2.10 0.59 1.98; O 2.14 -2.34 0.33; O -0.11 2.91 -1.44; O -2.02 1.65 2.13; O 0.20 -2.31 2.48", "imaginary_wavenumber_cm⁻¹": 1126}, "end": {"hydrogen_is": "a hydroxyl", "hydrogen": [{"nearest_O_Å": 0.974, "next_O_Å": 2.83, "between_those_O_Å": 3.18, "nearest_O's_metals": "In at 2.26 Å (5 O), In at 2.40 Å (6 O)", "Bader_charge_e": 0.52}], "trapped_electrons": {"of_the_highest_filled_level": "In with 3 O has 27% (and gains 0.83 e), In with 5 O has 8% (and gains 0.23 e)", "closest_of_those_metals": "In–In at 3.27 Å, against 3.37 in the perfect film"}}, "end_over_the_start_eV": {"r²SCAN": -0.28, "HSE06": -0.24, "DD-PBE0": -0.22, "HISS": 0.09, "HSE06, relaxed": -0.26}, "barrier_eV": {"r²SCAN": 0.75, "HSE06": 0.89, "DD-PBE0": 0.91, "HISS": 1.24, "HSE06, relaxed": 0.85}, "barrier's_range_across_methods": {"eV": 0.49, "percent_of_their_mean": 53}, "zero-point_change_eV": -0.13, "rates": {"100 °C": {"prefactor_THz": 4900.0, "log10_of_the_rate_per_second": {"r²SCAN": 5.5, "HSE06": 3.7, "DD-PBE0": 3.4, "HISS": -1.1, "HSE06, relaxed": 4.2}, "range_in_decades": 6.6, "H's_rate_over_D's": 3.1}, "250 °C": {"prefactor_THz": 1500.0, "log10_of_the_rate_per_second": {"r²SCAN": 7.9, "HSE06": 6.6, "DD-PBE0": 6.4, "HISS": 3.2, "HSE06, relaxed": 7.0}, "range_in_decades": 4.7, "H's_rate_over_D's": 2.0}, "400 °C": {"prefactor_THz": 970.0, "log10_of_the_rate_per_second": {"r²SCAN": 9.4, "HSE06": 8.3, "DD-PBE0": 8.2, "HISS": 5.7, "HSE06, relaxed": 8.6}, "range_in_decades": 3.7, "H's_rate_over_D's": 1.7}}}, {"hop": "from H on metal to a hydroxyl", "saddles_on_the_way": 4, "H_moves_Å": [1.69], "film's_change": {"furthest_move": "In by 2.08 Å", "move_over_0.5_Å": "4 In and 5 O", "bonds_broken": "6 In–O", "bonds_made": "5 In–O"}, "saddle": {"its_unstable_mode_moves_most": "H", "hydrogen": [{"nearest_O_Å": 1.579, "its_metals": "In at 1.87 Å (4 O)", "Bader_charge_e": -0.05}], "atoms_within_3.5_Å_of_the_moving_H_xyz": "H 0.00 0.00 0.00; O 1.16 -1.00 0.37; In -1.83 -0.14 -0.31; In 0.55 -2.40 -1.08; O 1.18 -0.78 -2.42; O -1.53 -2.31 -0.52; In 2.89 0.18 0.22; O 2.06 0.87 2.05; In 0.46 1.19 -2.77; In 1.20 -0.98 2.65; In -1.47 2.90 0.08; O -2.06 1.81 1.97; O -0.12 3.02 -1.52; O -3.00 -0.61 1.45", "imaginary_wavenumber_cm⁻¹": 979}, "end": {"hydrogen_is": "a hydroxyl", "hydrogen": [{"nearest_O_Å": 0.981, "next_O_Å": 2.62, "between_those_O_Å": 2.65, "nearest_O's_metals": "In at 2.18 Å (5 O), In at 2.20 Å (5 O), In at 2.37 Å (6 O)", "Bader_charge_e": 0.51}], "trapped_electrons": {"of_the_highest_filled_level": "In with 4 O has 25% (and gains 0.90 e)"}}, "end_over_the_start_eV": {"r²SCAN": -0.27, "HSE06": -0.43, "DD-PBE0": -0.42, "HISS": -0.37, "HSE06, relaxed": -0.43}, "barrier_eV": {"r²SCAN": 0.79, "HSE06": 0.8, "DD-PBE0": 0.81, "HISS": 0.96, "HSE06, relaxed": 0.79}, "barrier's_range_across_methods": {"eV": 0.17, "percent_of_their_mean": 20}, "zero-point_change_eV": -0.05, "rates": {"100 °C": {"prefactor_THz": 69.0, "log10_of_the_rate_per_second": {"r²SCAN": 3.2, "HSE06": 3.0, "DD-PBE0": 2.9, "HISS": 0.9, "HSE06, relaxed": 3.2}, "range_in_decades": 2.3, "H's_rate_over_D's": 2.4}, "250 °C": {"prefactor_THz": 36.0, "log10_of_the_rate_per_second": {"r²SCAN": 6.0, "HSE06": 5.8, "DD-PBE0": 5.7, "HISS": 4.3, "HSE06, relaxed": 6.0}, "range_in_decades": 1.6, "H's_rate_over_D's": 1.8}, "400 °C": {"prefactor_THz": 28.0, "log10_of_the_rate_per_second": {"r²SCAN": 7.6, "HSE06": 7.4, "DD-PBE0": 7.4, "HISS": 6.3, "HSE06, relaxed": 7.5}, "range_in_decades": 1.3, "H's_rate_over_D's": 1.6}}}, {"hop": "H moves among the metals", "saddles_on_the_way": 3, "H_moves_Å": [3.71], "film's_change": {"furthest_move": "O by 1.91 Å", "move_over_0.5_Å": "7 O and 2 In", "bonds_broken": "4 In–O", "bonds_made": "6 In–O and 1 Si–O"}, "saddle": {"its_unstable_mode_moves_most": "H", "hydrogen": [{"nearest_O_Å": 2.439, "its_metals": "In at 2.01 Å (4 O), In at 2.02 Å (5 O)", "Bader_charge_e": -0.44}], "atoms_within_3.5_Å_of_the_moving_H_xyz": "H 0.00 0.00 0.00; In 1.09 1.47 -0.83; In 0.97 -1.66 0.61; O 2.42 -0.18 -0.22; O -0.55 1.30 -2.01; O -0.99 -1.70 1.59; O 1.49 -0.45 2.31; O -2.73 -0.36 -0.69; In -1.45 -0.55 -2.40; In -0.48 -0.29 3.22; O 0.52 3.41 0.21", "imaginary_wavenumber_cm⁻¹": 284}, "end": {"hydrogen_is": "H on metal", "hydrogen": [{"nearest_O_Å": 2.562, "its_metals": "In at 1.86 Å (5 O), In at 1.91 Å (5 O)", "Bader_charge_e": -0.43}]}, "end_over_the_start_eV": {"r²SCAN": 0.81, "HSE06": 0.84, "DD-PBE0": 0.84, "HISS": 0.93, "HSE06, relaxed": 0.83}, "barrier_eV": {"r²SCAN": 1.33, "HSE06": 1.31, "DD-PBE0": 1.31, "HISS": 1.4, "HSE06, relaxed": 1.3}, "barrier's_range_across_methods": {"eV": 0.1, "percent_of_their_mean": 7}, "zero-point_change_eV": -0.04, "rates": {"100 °C": {"prefactor_THz": 8.8, "log10_of_the_rate_per_second": {"r²SCAN": -5.0, "HSE06": -4.7, "DD-PBE0": -4.8, "HISS": -6.0, "HSE06, relaxed": -4.6}, "range_in_decades": 1.3, "H's_rate_over_D's": 1.5}, "250 °C": {"prefactor_THz": 6.7, "log10_of_the_rate_per_second": {"r²SCAN": 0.0, "HSE06": 0.2, "DD-PBE0": 0.2, "HISS": -0.7, "HSE06, relaxed": 0.3}, "range_in_decades": 0.9, "H's_rate_over_D's": 1.4}, "400 °C": {"prefactor_THz": 5.9, "log10_of_the_rate_per_second": {"r²SCAN": 2.8, "HSE06": 3.0, "DD-PBE0": 3.0, "HISS": 2.3, "HSE06, relaxed": 3.0}, "range_in_decades": 0.7, "H's_rate_over_D's": 1.3}}}]}], "note_on_the_runs": "A run of rough relaxations has up to four, with the time of all and the steps of the longest.", "run_times": ["rough r²SCAN relaxations of a search, in our DFT code, 23 runs (152 atoms): 391 to 1,738 s each on 4 vCPUs (AMD EPYC, Intel Xeon).", "rough r²SCAN bands, with their saddles and descents, in our DFT code, 41 runs (152 atoms): 136 to 5,688 s each on 4 vCPUs (AMD EPYC, Intel Xeon).", "r²SCAN saddle search and single point, in our DFT code, 4 runs (152 atoms): 196 to 627 s each on 8 vCPUs (AMD EPYC, Intel Xeon).", "single points in HSE06, DD-PBE0, HISS, with the search for lower states, in our DFT code, 6 runs (152 atoms): 35 to 89 s each on one H100.", "HSE06 saddle search and single point, in our DFT code, 3 runs (152 atoms): 37 to 53 s each on one H100.", "r²SCAN relaxation and single point, in our DFT code, 3 runs (152 atoms): 141 to 239 s each on 8 vCPUs (AMD EPYC, Intel Xeon).", "HSE06 relaxation and single point, in our DFT code, 3 runs (152 atoms): 21 to 30 s each on one H100.", "the whole cell's rough r²SCAN force constants, by finite differences, in our DFT code, 4 runs (152 atoms): 137 to 164 s each on one H100."]}